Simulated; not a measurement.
{"property": "nucleation of a metal on a surface: a small cluster, flat against heaped", "metal": "Al", "atoms": 3, "substrate": "Ir(111)", "series": ["Al clusters on Ir(111), by the number of atoms", "Clusters of 3 atoms on Ir(111), by the metal", "Clusters of 3 Al atoms, by the substrate"], "slab": "The slab was cut from the bulk crystal, and its lowest 32 atoms are held. Its cell has 64 atoms.", "method": "Plane-wave PAW DFT, with a dipole correction, a 3×3 k-mesh and 0.15 eV of Gaussian smearing, from which the energies are extrapolated to none. r²SCAN+rVV10 (cutoff 570 eV) chose the structures. RPBE (420 eV) and PBEsol (420 eV) relaxed those again wherever they give a value, with no wider search. Each of these has its own lattice constant. In the DFT code each final energy had a search for lower electronic states with collinear spins, which doesn't try every magnetic order. There is no spin–orbit, zero-point or thermal term, and no vibrations were calculated. The free atom is in each method's lowest state, which needn't be the real atom's.", "search": "The learned potentials PET-MAD-S v1.6.0 and PET-OMat-S v1.0.0 (with D3) relaxed 200 random, grown and altered starts, and any that split or came within 4.3 Å of its periodic image was dropped. r²SCAN+rVV10 at 450 eV on a 2×2 k-mesh shifted off Γ began to relax 6 of their low structures, and went on with 2, of which 1 had the full settings. A potential also chose some of the relaxations' steps, but every structure here ends on DFT's own forces (at most 0.06 eV/Å, or 0.08 in the other relaxed methods).", "definitions": "A cluster is heaped if an atom sits on top of others, or stands over 1.2 Å above one and clearly further from the slab, so an upright one counts. Any other is called flat, and can be tilted, puckered or even three-dimensional. Either may be a saddle. One under which a bond of the slab has parted counts apart, as reacted. Reactions, alloying and defects weren't searched for. But for their difference, the energies are of the lower of flat and heaped, and a positive binding is a gain.", "known_errors": "This method missed our own marks against measurements. In r²SCAN+rVV10, dimers' binding on metals had a median error of 47% (0.09 eV; always guessing the measured median gives 34%), too strong in 6 of 14, with the right sign in 10 of 11 changes over 0.1 eV. Lone atoms' binding, nearly all on metals, had a median error of 26% (0.53 eV; always guessing the measured median gives 15%), too strong in 21 of 26, with the right sign in 48 of 62 changes over 0.1 eV. Whether the flat cluster of six is the lower gave the observed wetting in 50 of 59 pairs, and wrongly said 'wets' in 9 and 'does not wet' in 0, while guessing that metals alone are wetted gets 50. No nitride, silica or passivated face was among these. A search of twice the effort from another seed, on 25 random pairs of this sort, ended over 0.1 eV lower for 8 of 129 structures and as much higher for 1 (by at most 1.2 eV, or 11% of that one's binding against free atoms). It found 6 forms that the first hadn't, and missed 3. With a denser mesh (and a metal one layer thicker) or a wider sheet, the binding per atom of 12 clusters of four against free atoms moved by at most 0.09 eV (2%). Heaped less flat moved by at most 0.11 eV (10% of its mean size), but for one case whose new search missed the lowest heap, by 2.0 eV.", "energies_eV": {"binding per atom, against lone adatoms": {"r²SCAN+rVV10": 0.17, "RPBE": 0.17, "PBEsol": 0.17}, "binding of the last atom, against a lone adatom": {"r²SCAN+rVV10": 0.45, "RPBE": 0.43, "PBEsol": 0.44}, "energy per atom over the bulk metal": {"r²SCAN+rVV10": -1.19, "RPBE": -0.96, "PBEsol": -1.07}, "binding per atom, against free atoms": {"r²SCAN+rVV10": 4.93, "RPBE": 4.11, "PBEsol": 4.88}}, "agreement_on_the_sign": {"binding per atom, against lone adatoms": "all 3 methods agree"}, "forms_not_found": {"heaped": "The potentials' search gave no heaped structure, so DFT tried none."}, "structures_in_r²SCAN+rVV10": {"surface_cell_ang": [[10.84, 0.0], [5.42, 9.39]], "flat": {"shape": "planar", "raised_atoms": 0, "distances_between_neighbours_ang": [2.77, 2.77, 2.77], "each_atom's_nearest_in_the_slab_ang": ["Ir 2.45, Ir 2.49, Ir 2.49", "Ir 2.45, Ir 2.49, Ir 2.49", "Ir 2.45, Ir 2.49, Ir 2.49"], "heights_over_the_clean_slab's_highest_atom_but_H_ang": [1.95, 1.95, 1.95], "largest_move_of_a_slab_atom_but_H_ang": 0.1, "bader_charge_e": 4.24, "atoms'_Hirshfeld_moments_muB": [0.0, 0.0, 0.0], "moment_of_the_cell_muB": 0.0, "work_function_eV": 4.66, "binding_within_the_cluster_lifted_off_and_frozen_eV": 3.92, "binding_of_that_frozen_cluster_to_the_slab_eV": 10.88, "distance_to_its_periodic_image_ang": 8.1, "atoms_from_its_middle_ang": ["Al -1.39 0.80 0.00", "Al 1.39 0.80 0.00", "Al 0.00 -1.60 0.00"], "nearest_slab_atoms_ang": ["Ir 0.00 -3.19 -1.87", "Ir -2.76 1.60 -1.87", "Ir 2.76 1.60 -1.87", "Ir 1.42 -0.82 -1.90", "Ir -1.41 -0.82 -1.90", "Ir 0.00 1.63 -1.90"]}}, "lone_adatom": {"binding_against_the_free_atom_eV": {"r²SCAN+rVV10": 4.77, "RPBE": 3.94, "PBEsol": 4.71}, "in_r²SCAN+rVV10": {"each_atom's_nearest_in_the_slab_ang": ["Ir 2.43, Ir 2.43, Ir 2.43"], "heights_over_the_clean_slab's_highest_atom_but_H_ang": [1.83], "largest_move_of_a_slab_atom_but_H_ang": 0.1, "bader_charge_e": 1.48, "atoms'_Hirshfeld_moments_muB": [0.0], "moment_of_the_cell_muB": 0.0, "work_function_eV": 5.05}}, "free_atom's_unpaired_electrons": {"r²SCAN+rVV10": 1.0, "RPBE": 1.0, "PBEsol": 1.0}, "bulk_metal_cohesive_energy_eV": {"r²SCAN+rVV10": 3.74, "RPBE": 3.16, "PBEsol": 3.81}, "clean_slab_in_r²SCAN+rVV10": {"work_function_eV": 5.57}, "other_runs": "Those of the lone adatom, the clean slab and the other references are in this pair's record of two atoms, and each smaller cluster's in its own.", "run_times": ["search for a cluster's structures on the learned potential PET-MAD-S v1.6.0 (67 atoms): 210 s on 8 vCPUs (Intel Xeon).", "search for a cluster's structures on the learned potential PET-OMat-S v1.0.0 (67 atoms): 248 s on 8 vCPUs (AMD EPYC).", "r²SCAN+rVV10 points of a first look at a cluster (first steps chosen on PET-MAD-S v1.6.0, corrected to them), in the DFT code, 4 runs (67 atoms): 106 to 155 s each on 8 vCPUs (AMD EPYC, AMD EPYC 9755, Intel Xeon).", "r²SCAN+rVV10 points of a first look at a cluster (first steps chosen on PET-OMat-S v1.0.0, corrected to them), in the DFT code, 2 runs (67 atoms): 91 to 151 s each on 8 vCPUs (AMD EPYC, Intel Xeon).", "r²SCAN+rVV10 points that relax a cluster, with the search for lower states (first steps chosen on PET-OMat-S v1.0.0, corrected to them), in the DFT code (67 atoms): 551 s on 16 vCPUs (AMD EPYC).", "RPBE points that relax a cluster, with the search for lower states (first steps chosen on PET-OMat-S v1.0.0, corrected to them), in the DFT code (67 atoms): 364 s on 16 vCPUs (Intel Xeon 6975P-C).", "PBEsol points that relax a cluster, with the search for lower states (first steps chosen on PET-OMat-S v1.0.0, corrected to them), in the DFT code (67 atoms): 254 s on 16 vCPUs (Intel Xeon).", "r²SCAN+rVV10 single points of a cluster lifted off its slab, with the search for lower states, in the DFT code (3 atoms): 320 s on 8 vCPUs (Intel Xeon)."]}